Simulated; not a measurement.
{"formula": "Mg2Ta2O7", "space_group": "P-1", "property": "infrared spectrum", "method": {"name": "r²SCAN, from the harmonic vibrations at Γ and the Born charges", "program": "dft", "known_error": "In our tests of r²SCAN on 200 measured infrared and Raman lines of 41 crystals, half of the frequencies were within 1.6% and nine in ten within 7%, soft ones worst, but no intensity was compared with a measurement."}, "notes": ["By symmetry, the optical modes are 15Ag, seen in Raman spectra alone; and 15Au, seen in infrared spectra alone.", "Only a few kinds of bond are examined in naming a mode's motion, so it may also stretch others.", "The lines are at their harmonic, transverse frequencies. Stability away from Γ wasn't calculated. Intensities are areas, averaged over directions and for a mole of the formula as it's written. A relative one has the largest as 100, and is null where symmetry forbids the line. Only the main shares of the kinetic energy are given.", "The values leave out spin–orbit coupling.", "The remaining notes are on the crystal's structure and ground state.", "In a wide-gap oxide of Ti, V, Nb, Ta, Mo or W, the gap in r²SCAN is typically 0 to 15% below the measured edge of absorption, by our tests."], "values": {"infrared_active_lines": 15, "strongest_line_cm-1": 595, "its_intensity_km_per_mol": 2358, "total_intensity_km_per_mol": 11673, "highest_polar_longitudinal_frequency_cm-1": 950, "lines": [{"frequency_cm-1": 107, "symmetry": "Ag", "relative_intensity": null, "raman_active": true, "kinetic_energy": "O 60%, Mg 31%"}, {"frequency_cm-1": 130, "symmetry": "Ag", "relative_intensity": null, "raman_active": true, "kinetic_energy": "Ta 88%"}, {"frequency_cm-1": 138, "symmetry": "Au", "relative_intensity": 11, "raman_active": false, "kinetic_energy": "O 71%, Mg 26%"}, {"frequency_cm-1": 170, "symmetry": "Au", "relative_intensity": 5, "raman_active": false, "kinetic_energy": "O 71%, Mg 23%"}, {"frequency_cm-1": 178, "symmetry": "Ag", "relative_intensity": null, "raman_active": true, "kinetic_energy": "Ta 61%, Mg 26%"}, {"frequency_cm-1": 183, "symmetry": "Au", "relative_intensity": 44, "raman_active": false, "kinetic_energy": "O 54%, Mg 26%, Ta 20%"}, {"frequency_cm-1": 219, "symmetry": "Ag", "relative_intensity": null, "raman_active": true, "kinetic_energy": "O 50%, Ta 41%"}, {"frequency_cm-1": 229, "symmetry": "Au", "relative_intensity": 18, "raman_active": false, "kinetic_energy": "O 84%"}, {"frequency_cm-1": 238, "symmetry": "Ag", "relative_intensity": null, "raman_active": true, "kinetic_energy": "Ta 62%, O 33%"}, {"frequency_cm-1": 262, "symmetry": "Au", "relative_intensity": 33, "raman_active": false, "kinetic_energy": "O 81%"}, {"frequency_cm-1": 281, "symmetry": "Ag", "relative_intensity": null, "raman_active": true, "kinetic_energy": "O 58%, Mg 32%"}, {"frequency_cm-1": 327, "symmetry": "Ag", "relative_intensity": null, "raman_active": true, "kinetic_energy": "O 77%, Mg 21%"}, {"frequency_cm-1": 328, "symmetry": "Au", "relative_intensity": 17, "raman_active": false, "kinetic_energy": "O 56%, Mg 29%, Ta 15%"}, {"frequency_cm-1": 344, "symmetry": "Au", "relative_intensity": 9, "raman_active": false, "kinetic_energy": "O 68%, Mg 23%"}, {"frequency_cm-1": 365, "symmetry": "Au", "relative_intensity": 15, "raman_active": false, "kinetic_energy": "O 54%, Mg 39%"}, {"frequency_cm-1": 388, "symmetry": "Ag", "relative_intensity": null, "raman_active": true, "kinetic_energy": "Mg 65%, O 21%"}, {"frequency_cm-1": 412, "symmetry": "Ag", "relative_intensity": null, "raman_active": true, "kinetic_energy": "Mg 56%, O 41%"}, {"frequency_cm-1": 429, "symmetry": "Au", "relative_intensity": 77, "raman_active": false, "kinetic_energy": "O 66%, Mg 31%", "motion": "stretches Ta–O and Mg–O"}, {"frequency_cm-1": 455, "symmetry": "Ag", "relative_intensity": null, "raman_active": true, "kinetic_energy": "O 73%, Mg 27%", "motion": "stretches Mg–O"}, {"frequency_cm-1": 468, "symmetry": "Au", "relative_intensity": 38, "raman_active": false, "kinetic_energy": "O 63%, Mg 33%", "motion": "stretches Ta–O and Mg–O"}, {"frequency_cm-1": 497, "symmetry": "Ag", "relative_intensity": null, "raman_active": true, "kinetic_energy": "O 86%", "motion": "stretches Ta–O"}, {"frequency_cm-1": 515, "symmetry": "Ag", "relative_intensity": null, "raman_active": true, "kinetic_energy": "O 94%", "motion": "stretches Ta–O"}, {"frequency_cm-1": 517, "symmetry": "Au", "relative_intensity": 3, "raman_active": false, "kinetic_energy": "O 92%", "motion": "stretches Mg–O"}, {"frequency_cm-1": 595, "symmetry": "Au", "relative_intensity": 100, "raman_active": false, "kinetic_energy": "O 83%", "motion": "stretches Mg–O and Ta–O"}, {"frequency_cm-1": 652, "symmetry": "Au", "relative_intensity": 30, "raman_active": false, "kinetic_energy": "O 98%", "motion": "stretches Ta–O"}, {"frequency_cm-1": 674, "symmetry": "Au", "relative_intensity": 65, "raman_active": false, "kinetic_energy": "O 95%", "motion": "stretches Ta–O"}, {"frequency_cm-1": 697, "symmetry": "Ag", "relative_intensity": null, "raman_active": true, "kinetic_energy": "O 93%", "motion": "stretches Ta–O and Mg–O"}, {"frequency_cm-1": 711, "symmetry": "Ag", "relative_intensity": null, "raman_active": true, "kinetic_energy": "O 96%", "motion": "stretches Ta–O and Mg–O"}, {"frequency_cm-1": 834, "symmetry": "Ag", "relative_intensity": null, "raman_active": true, "kinetic_energy": "O 97%", "motion": "stretches Ta–O"}, {"frequency_cm-1": 869, "symmetry": "Au", "relative_intensity": 30, "raman_active": false, "kinetic_energy": "O 99%", "motion": "stretches Ta–O"}]}, "structure": {"cell": {"a": 5.26, "b": 5.095, "c": 5.429, "alpha": 102.3, "beta": 101.92, "gamma": 92.88}, "sites": [["Mg", "2i", 0.034, 0.3414, 0.252], ["Ta", "2i", 0.4194, 0.2073, 0.8087], ["O", "1f", 0.5, 0, 0.5], ["O", "2i", 0.1254, 0.3201, 0.6163], ["O", "2i", 0.2594, 0.9268, 0.9398], ["O", "2i", 0.3279, 0.4743, 0.1276]], "relaxed_in": "r²SCAN", "starting_structure": "a guess, made by putting other elements into another crystal's structure, and relaxing or resizing it with learned potentials"}, "ground_state": {"method": "r²SCAN", "program": "dft", "energy_above_hull_meV_per_atom": 41, "magnetic_order": "none"}, "notes_on_the_results": {"notes": ["The Born charges, as means over directions and each element's atoms, are 2.26 for Mg, 5.86 for Ta and −2.32 for O. A line's dipole needn't follow from the mean Born charges, since their principal values run from 4.44 to 7.06 for Ta and from −6.49 to −0.82 for O.", "The remaining notes are on the crystal's structure and ground state.", "The crystal's relaxation began in space group P-1 with 22 atoms in the primitive cell, and ended within 0.03 Å of a smaller cell in that group."]}, "run_times": {"this_property": ["r²SCAN DFPT Γ-point phonons, permittivity and Born charges with their ground state (11 atoms, 75 k-points, further k-points of its own for the field's response): 35 s on 16 vCPUs (AMD EPYC)."]}}